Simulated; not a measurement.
{"property": "nucleation of a metal on a surface: a small cluster, flat against heaped", "metal": "Mo", "atoms": 3, "substrate": "monolayer WSe₂", "series": ["Mo clusters on monolayer WSe₂, by the number of atoms", "Clusters of 3 atoms on monolayer WSe₂, by the metal", "Clusters of 3 Mo atoms, by the substrate"], "slab": "It's one free-standing layer. Its cell has 48 atoms.", "method": "Plane-wave PAW DFT, with a dipole correction, a 2×2 k-mesh and 0.03 eV of Gaussian smearing, from which the energies are extrapolated to none. r²SCAN+rVV10 (cutoff 450 eV) chose the structures. PBEsol (420 eV) and rev-vdW-DF2 (420 eV) relaxed those again wherever they give a value, with no wider search. Each of these has its own lattice constant. In the DFT code each final energy had a search for lower electronic states with collinear spins, which doesn't try every magnetic order. There is no spin–orbit, zero-point or thermal term, and no vibrations were calculated. The free atom is in each method's lowest state, which needn't be the real atom's.", "search": "The learned potentials PET-MAD-S v1.6.0 and PET-OMat-S v1.0.0 (with D3) and a third one relaxed 370 random, grown and altered starts, and any that split or came within 4.3 Å of its periodic image was dropped. r²SCAN+rVV10 at 450 eV on a 1×1 k-mesh shifted off Γ began to relax 11 of their low structures, and went on with 6, of which 3 had the full settings. A potential also chose some of the relaxations' steps, but every structure here ends on DFT's own forces (at most 0.06 eV/Å, or 0.08 in the other relaxed methods).", "definitions": "A cluster is heaped if an atom sits on top of others, or stands over 1.2 Å above one and clearly further from the slab, so an upright one counts. Any other is called flat, and can be tilted, puckered or even three-dimensional. Either may be a saddle. One under which a bond of the slab has parted counts apart, as reacted. Reactions, alloying and defects weren't searched for. But for their difference, the energies are of the lower of flat and heaped, and a positive binding is a gain.", "known_errors": "This method missed our own marks against measurements. In r²SCAN+rVV10, dimers' binding on metals had a median error of 47% (0.09 eV; always guessing the measured median gives 34%), too strong in 6 of 14, with the right sign in 10 of 11 changes over 0.1 eV. Lone atoms' binding, nearly all on metals, had a median error of 26% (0.53 eV; always guessing the measured median gives 15%), too strong in 21 of 26, with the right sign in 48 of 62 changes over 0.1 eV. Whether the flat cluster of six is the lower gave the observed wetting in 50 of 59 pairs, and wrongly said 'wets' in 9 and 'does not wet' in 0, while guessing that metals alone are wetted gets 50. No nitride, silica or passivated face was among these. A search of twice the effort from another seed, on 25 random pairs of this sort, ended over 0.1 eV lower for 8 of 129 structures and as much higher for 1 (by at most 1.2 eV, or 11% of that one's binding against free atoms). It found 6 forms that the first hadn't, and missed 3. With a denser mesh (and a metal one layer thicker) or a wider sheet, the binding per atom of 12 clusters of four against free atoms moved by at most 0.09 eV (2%). Heaped less flat moved by at most 0.11 eV (10% of its mean size), but for one case whose new search missed the lowest heap, by 2.0 eV.", "doubts": ["Some of these results are doubtful; see the notes after them."], "note": "Its flat form's atoms differ in height by 1.1 Å, so that form isn't a level layer.", "energies_eV": {"heaped less flat, for the whole cluster (positive if flat is lower)": {"r²SCAN+rVV10": -0.16, "PBEsol": -0.08}, "binding per atom, against lone adatoms": {"r²SCAN+rVV10": 1.46}, "binding of the last atom, against a lone adatom": {"r²SCAN+rVV10": 2.14}, "energy per atom over the bulk metal": {"r²SCAN+rVV10": 3.81, "PBEsol": 3.79, "rev-vdW-DF2": 3.63}, "binding per atom, against free atoms": {"r²SCAN+rVV10": 2.18, "PBEsol": 3.33, "rev-vdW-DF2": 3.13}}, "agreement_on_the_sign": {"heaped less flat, for the whole cluster (positive if flat is lower)": "all 2 methods agree", "binding per atom, against lone adatoms": "all 3 methods agree"}, "changes_of_form": ["In rev-vdW-DF2 the flat cluster became heaped."], "structures_in_r²SCAN+rVV10": {"surface_cell_ang": [[13.2, 0.0], [6.6, 11.43]], "flat": {"shape": "planar", "raised_atoms": 0, "distances_between_neighbours_ang": [2.08, 2.39, 2.5], "each_atom's_nearest_in_the_slab_ang": ["Se 2.76", "Se 2.47, Se 2.55, Se 2.59", "Se 2.69, Se 2.90"], "heights_over_the_clean_slab's_highest_atom_but_H_ang": [2.71, 1.58, 2.25], "largest_move_of_a_slab_atom_but_H_ang": 0.2, "bader_charge_e": 0.86, "atoms'_Hirshfeld_moments_muB": [0.7, -1.4, -0.6], "moment_of_the_cell_muB": -2.0, "highest_filled_and_lowest_empty_level_on_the_mesh_from_the_vacuum_eV": [-4.26, -3.74], "binding_within_the_cluster_lifted_off_and_frozen_eV": 4.03, "binding_of_that_frozen_cluster_to_the_slab_eV": 2.36, "distance_to_its_periodic_image_ang": 10.9, "atoms_from_its_middle_ang": ["Mo 0.29 -1.08 0.53", "Mo 1.00 0.90 -0.60", "Mo -1.29 0.18 0.07"], "nearest_slab_atoms_ang": ["Se -0.63 1.96 -2.12", "Se 1.16 -1.16 -2.08", "Se 2.84 1.90 -2.12", "Se -2.20 -1.01 -2.17", "W 1.09 0.91 -3.76"]}, "heaped": {"shape": "planar", "raised_atoms": 1, "distances_between_neighbours_ang": [2.08, 2.33, 2.44], "each_atom's_nearest_in_the_slab_ang": ["Se 2.50, Se 2.58, Se 2.58", "Se 2.79", "Se 4.19"], "heights_over_the_clean_slab's_highest_atom_but_H_ang": [1.65, 2.84, 3.95], "largest_move_of_a_slab_atom_but_H_ang": 0.13, "bader_charge_e": 0.62, "atoms'_Hirshfeld_moments_muB": [1.1, 0.9, -0.8], "moment_of_the_cell_muB": 2.0, "highest_filled_and_lowest_empty_level_on_the_mesh_from_the_vacuum_eV": [-4.03, -3.49], "binding_within_the_cluster_lifted_off_and_frozen_eV": 4.08, "binding_of_that_frozen_cluster_to_the_slab_eV": 2.46, "distance_to_its_periodic_image_ang": 11.5, "atoms_from_its_middle_ang": ["Mo 0.73 -0.42 -1.16", "Mo -1.12 0.65 0.02", "Mo 0.40 -0.23 1.14"], "nearest_slab_atoms_ang": ["Se -0.94 0.55 -2.76", "Se 2.51 0.52 -2.77", "Se 0.81 -2.43 -2.77", "W 0.80 -0.46 -4.44"]}}, "lone_adatom": {"binding_against_the_free_atom_eV": {"r²SCAN+rVV10": 0.72}, "in_r²SCAN+rVV10": {"each_atom's_nearest_in_the_slab_ang": ["Se 2.84, Se 2.85, Se 2.85"], "heights_over_the_clean_slab's_highest_atom_but_H_ang": [2.11], "largest_move_of_a_slab_atom_but_H_ang": 0.03, "bader_charge_e": 0.34, "atoms'_Hirshfeld_moments_muB": [5.0], "moment_of_the_cell_muB": 6.0, "highest_filled_and_lowest_empty_level_on_the_mesh_from_the_vacuum_eV": [-4.3, -3.48]}}, "free_atom's_unpaired_electrons": {"r²SCAN+rVV10": 6.0, "PBEsol": 6.0, "rev-vdW-DF2": 6.0, "HSE06+D3(BJ)": 6.0}, "bulk_metal_cohesive_energy_eV": {"r²SCAN+rVV10": 5.99, "PBEsol": 7.12, "rev-vdW-DF2": 6.76}, "clean_slab_in_r²SCAN+rVV10": {"band_edges_from_the_vacuum_on_a_3x3_mesh_through_Gamma_eV": [-5.35, -3.64]}, "other_runs": "Those of the lone adatom, the clean slab and the other references are in this pair's record of two atoms, and each smaller cluster's in its own.", "notes_on_the_results": {"doubts": ["With 2 Mo a reacted structure lies lower in r²SCAN+rVV10, so the intact ones that the energies use are only metastable."]}, "run_times": ["relaxations with a learned potential, and not DFT, 3 runs (51 atoms): 2 to 15 s each on one shared H100.", "search for a cluster's structures on the learned potential PET-MAD-S v1.6.0 (51 atoms): 209 s on 8 vCPUs (AMD EPYC).", "search for a cluster's structures on the learned potential PET-OMat-S v1.0.0 (51 atoms): 256 s on 8 vCPUs (AMD EPYC).", "r²SCAN+rVV10 points of a first look at a cluster, in the DFT code, 6 runs (51 atoms): 291 to 405 s each on 8 vCPUs (AMD EPYC).", "r²SCAN+rVV10 points of a first look at a cluster (first steps chosen on PET-MAD-S v1.6.0, corrected to them), in the DFT code, 3 runs (51 atoms): 288 to 372 s each on 8 vCPUs (AMD EPYC).", "r²SCAN+rVV10 points of a first look at a cluster (first steps chosen on PET-OMat-S v1.0.0, corrected to them), in the DFT code, 2 runs (51 atoms): 351 to 400 s each on 8 vCPUs (AMD EPYC, Intel Xeon).", "r²SCAN+rVV10 points that relax a cluster (first steps chosen on PET-OMat-S v1.0.0, corrected to them), in the DFT code (51 atoms): 210 s on 8 vCPUs (AMD EPYC).", "r²SCAN+rVV10 points that relax a cluster (first steps chosen on PET-MAD-S v1.6.0, corrected to them), in the DFT code, 3 runs (51 atoms): 86 to 739 s each on 8 vCPUs (AMD EPYC).", "r²SCAN+rVV10 points that relax a cluster, in the DFT code, 2 runs (51 atoms): 163 to 411 s each on 8 vCPUs (AMD EPYC).", "r²SCAN+rVV10 points that relax a cluster, with the search for lower states (first steps chosen on PET-OMat-S v1.0.0, corrected to them), in the DFT code (51 atoms): 676 s on 16 vCPUs (AMD EPYC).", "r²SCAN+rVV10 points that relax a cluster, with the search for lower states, in the DFT code, 2 runs (51 atoms): 556 to 827 s each on 16 vCPUs (AMD EPYC).", "PBEsol points that relax a cluster, with the search for lower states (first steps chosen on PET-OMat-S v1.0.0, corrected to them), in the DFT code (51 atoms): 368 s on 16 vCPUs (AMD EPYC).", "rev-vdW-DF2 points that relax a cluster, with the search for lower states (first steps chosen on PET-OMat-S v1.0.0, corrected to them), in the DFT code (51 atoms): 629 s on 16 vCPUs (AMD EPYC).", "rev-vdW-DF2 points that relax a cluster, with the search for lower states, in the DFT code, 2 runs (51 atoms): 219 to 299 s each on 16 vCPUs (AMD EPYC).", "r²SCAN+rVV10 single points of a cluster lifted off its slab, with the search for lower states, in the DFT code, 2 runs (3 atoms): 89 to 133 s each on 8 vCPUs (AMD EPYC).", "PBEsol points that relax a cluster, with the search for lower states, in the DFT code (51 atoms): 303 s on 16 vCPUs (AMD EPYC)."]}